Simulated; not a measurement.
{"material": "amorphous Sb₂₅Ge₂₂Se₃₂.₃Te₂₀.₇", "family": "chalcogenide glasses", "design": {"Ge": 22, "As": 0, "Sb": 25, "Si": 0, "Ga": 0, "chalcogens": {"Se": 61, "Te": 39}}, "nominal_atomic_percent": {"Sb": 25, "Ge": 22, "Se": 32.33, "Te": 20.67}, "method": "One small cell of this glass, which a learned potential quenched from the melt. r²SCAN-D3 in the DFT code relaxed the atoms without spin, in a cell whose volume the potential had set, and HSE06 was run on the result. A gap lies between a cell's highest filled and lowest empty levels at Γ. The gap without tail states leaves about four orbitals per hundred atoms out of each band. The formation energy is from the elements' crystals, with no correction. The quench is many orders of magnitude faster than any real melt's, and the glass has no hydrogen or pores, so a deposited film may be denser or lighter. This composition may crystallise or unmix when it is really melted. In tests r²SCAN-D3 lowered the potential's resting cells by 20 to 75 meV/atom, so the potential's structures are approximate.", "check_against_measurements": "None of these values has been checked against measurements.", "atoms_in_the_cell": {"Ge": 18, "Sb": 20, "Se": 26, "Te": 17}, "shows_crystalline_order": false, "formation_energy_ev_per_atom": -0.069, "r2scan_gap_ev": 0.286, "r2scan_gap_without_tail_states_ev": 1.132, "hse06_gap_ev": 0.396, "hse06_gap_without_tail_states_ev": 1.42, "relaxation": {"converged": true, "steps": 21, "energy_change_ev": -2.484, "largest_force_left_ev_per_angstrom": 0.035}, "structure_from_the_learned_potential": {"cubic_cell_side_angstrom": 13.605, "positions_angstrom": {"Ge": [[1.953, 5.259, 13.186], [1.554, 7.259, 6.867], [10.923, 1.778, 5.073], [8.761, 2.4, 10.478], [0.011, 7.421, 10.954], [2.653, 0.136, 5.755], [9.599, 1.162, 7.144], [13.053, 4.693, 13.183], [9.447, 10.511, 0.629], [9.871, 12.343, 12.589], [3.259, 2.524, 1.599], [12.581, 10.094, 12.248], [8.148, 12.775, 7.235], [8.899, 4.072, 0.264], [0.214, 3.94, 2.93], [11.712, 8.386, 6.576], [8.363, 9.07, 6.547], [9.351, 4.797, 3.925]], "Sb": [[3.771, 11.318, 0.658], [1.89, 11.565, 11.238], [6.561, 11.664, 3.012], [11.212, 0.922, 9.294], [5.367, 6.104, 8.539], [3.819, 12.97, 8.042], [4.541, 9.082, 6.037], [5.388, 3.961, 12.05], [13.32, 12.791, 8.22], [0.66, 10.767, 5.031], [7.209, 11.966, 9.643], [3.616, 7.874, 10.094], [7.558, 7.738, 12.492], [12.989, 8.25, 2.244], [11.122, 4.238, 6.28], [9.941, 10.295, 3.379], [1.375, 3.083, 7.077], [5.921, 5.918, 2.362], [11.568, 1.367, 0.793], [5.355, 1.898, 7.878]], "Se": [[8.204, 4.655, 11.519], [12.166, 12.871, 12.86], [9.654, 7.248, 7.338], [1.646, 6.125, 9.806], [2.826, 2.94, 12.716], [9.749, 11.788, 10.258], [1.734, 12.731, 13.555], [9.142, 2.39, 3.503], [12.587, 2.532, 12.341], [10.71, 8.757, 13.215], [4.057, 3.855, 9.093], [11.999, 4.947, 1.762], [2.701, 12.073, 4.064], [3.978, 6.455, 6.303], [7.583, 8.951, 4.304], [12.642, 9.273, 9.87], [7.16, 10.033, 0.146], [11.167, 7.738, 4.179], [0.075, 4.632, 5.265], [6.425, 9.209, 7.961], [0.244, 0.751, 6.136], [11.813, 6.031, 11.655], [4.398, 11.175, 11.705], [8.912, 12.738, 2.907], [2.573, 9.45, 7.771], [5.295, 13.313, 1.335]], "Te": [[10.148, 11.068, 6.56], [0.542, 1.438, 2.405], [8.316, 3.406, 7.789], [1.643, 8.292, 4.067], [6.166, 12.952, 5.574], [6.371, 1.046, 10.565], [6.884, 5.148, 4.919], [3.622, 2.498, 5.13], [4.811, 6.776, 12.793], [6.256, 3.333, 1.194], [12.744, 11.131, 2.593], [8.55, 6.643, 1.402], [1.203, 8.588, 13.065], [12.399, 3.486, 8.815], [8.694, 0.968, 13.159], [2.475, 5.163, 2.264], [1.782, 0.509, 9.764]]}}, "structure_relaxed_by_dft": {"cubic_cell_side_angstrom": 13.605, "positions_angstrom": {"Ge": [[2.295, 5.242, 12.977], [1.442, 7.418, 6.623], [10.778, 1.518, 4.892], [8.725, 2.061, 10.897], [0.127, 7.532, 10.865], [2.558, 0.181, 5.824], [9.455, 1.019, 7.084], [13.371, 4.771, 13.087], [9.566, 10.353, 0.821], [9.969, 12.338, 12.987], [3.249, 2.422, 1.48], [12.356, 10.22, 11.925], [8.054, 12.475, 7.72], [8.968, 3.898, 0.402], [0.407, 4.069, 2.991], [11.799, 8.324, 6.462], [8.443, 8.911, 6.616], [9.089, 4.837, 4.095]], "Sb": [[4.082, 11.35, 0.489], [1.684, 11.596, 11.453], [6.397, 11.629, 3.266], [11.159, 0.866, 9.241], [5.156, 5.985, 8.199], [3.563, 13.138, 8.271], [4.685, 9.294, 5.958], [5.489, 3.858, 11.89], [13.28, 12.797, 8.206], [0.653, 10.857, 5.043], [7.276, 11.594, 10.39], [3.707, 7.911, 9.804], [7.652, 8.741, 11.455], [12.922, 8.38, 2.247], [10.859, 3.981, 6.279], [9.913, 10.404, 3.57], [1.319, 3.297, 7.138], [6.057, 6.066, 2.175], [11.497, 1.733, 0.847], [5.284, 1.879, 8.005]], "Se": [[8.353, 4.442, 11.64], [12.199, 13.079, 13.28], [9.805, 7.081, 7.259], [1.688, 6.223, 9.648], [2.913, 2.827, 12.578], [9.92, 11.561, 10.695], [1.852, 12.642, 0.187], [9.038, 2.506, 3.403], [12.569, 2.672, 12.308], [10.919, 8.702, 13.313], [3.777, 3.76, 9.027], [12.328, 5.178, 1.674], [2.753, 12.077, 4.128], [3.749, 6.465, 6.042], [7.634, 8.878, 4.365], [12.551, 9.14, 9.683], [7.302, 9.742, 0.229], [11.272, 7.628, 4.136], [0.067, 4.789, 5.248], [6.339, 8.863, 7.967], [0.116, 0.328, 5.902], [12.052, 6.081, 11.611], [4.305, 11.481, 11.442], [8.677, 12.759, 3.284], [2.538, 9.675, 7.44], [5.26, 13.365, 1.562]], "Te": [[10.199, 10.982, 6.874], [0.548, 1.569, 2.312], [8.342, 3.388, 7.559], [1.714, 8.411, 3.939], [5.848, 12.242, 6.085], [6.084, 1.163, 10.831], [6.496, 5.086, 4.738], [3.661, 2.418, 5.134], [5.338, 7.267, 12.125], [6.195, 3.384, 1.099], [12.74, 11.263, 2.628], [8.855, 6.349, 1.691], [1.233, 8.858, 12.833], [12.333, 3.395, 8.7], [8.58, 0.84, 13.458], [2.655, 5.168, 2.114], [1.493, 0.825, 9.717]]}}, "run_times": ["a learned potential's quench at 0.5 K/ps in LAMMPS, 4 melts to a run, 4 runs (399 to 401 atoms): 5,613 to 5,815 s each on 4 vCPUs (AMD EPYC).", "a learned potential's quench of 6 small cells in LAMMPS (81 atoms): 195 s on 4 vCPUs (AMD EPYC).", "r²SCAN-D3 relaxation, 6 runs (79 to 81 atoms): 206 to 499 s each on 16 vCPUs (Intel Xeon).", "r²SCAN-D3 single point, 6 runs (79 to 81 atoms): 14 to 32 s each on 16 vCPUs (Intel Xeon).", "HSE06 single point, 6 runs (79 to 81 atoms): 47 to 72 s each on 16 vCPUs (Intel Xeon)."]}